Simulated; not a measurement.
{"property": "how strain changes a point defect's energies", "host": "zircon-type HfSiO4", "formula": "HfSiO4", "defect": "an interstitial H paired with an interstitial H", "symbol": "H_i–H_i", "method": "Plane-wave PAW DFT, in a supercell of 180 sites with one k-point away from Γ, Gaussian smearing of 0.01 eV and no symmetry, at 0 K and without vibrations, dispersion or spin–orbit coupling. Each charge starts from its own lowest site, structure and spin, which a search of many sites, rebonded shapes and random moves had found in r²SCAN and HSE06, without strain and with an older build. HSE06 relaxed the atoms to 0.005 eV/Å without strain, and to 0.01 at each strain of the series. DD-r²SCAN and r²SCAN each moved the atoms again, without strain. Each method has its own lattice and elastic constants, and its cutoff's middle is 510 eV in HSE06, 570 eV in DD-r²SCAN and 570 eV in r²SCAN. DD-r²SCAN is a dielectric-dependent global hybrid on r²SCAN, whose 26.9% of exact exchange is the inverse of r²SCAN's optical permittivity. Each relaxed cell was searched for lower electronic states. A strained one starts from the unstrained structure and magnetic order, so another form may come lower under strain. Dipoles come from the stress less the perfect supercell's, averaged over the defect's own symmetry. Charged formation energies have Kumagai and Oba's correction, with r²SCAN's static permittivity and its slope in the strain. Their dipoles take the band edge's own slope, in place of the program's estimated offset.", "known_error": "Against measurements, and as a share of their mean size, HSE06 missed the volumes of 12 dopants in Si, Ge, GaAs and diamond by 20% on average, the pressure shifts of 16 levels in Si, Ge, GaAs and InP by 19%, and the traceless dipoles of 6 defects in Si and diamond by 26%, with every clear sign right. Most of those levels' shifts are largely the band's own. No other host was checked, and so no oxide or nitride.", "definitions": "Strain and stress are positive in tension. The conventional cell's a lies along x and its b in the plane of x and y, and tensors are listed as xx, yy, zz, yz, xz and xy. The elastic dipole is minus the formation energy's slope in the strain, with the atoms' chemical potentials fixed. The relaxation volume is that energy's slope in the pressure, where 1 Å³ is 6.24 meV/GPa. It's the crystal's change of volume at a fixed number of sites. An atom's listed neighbours are only its nearest, and may leave out bonds that are over about a tenth longer. A charged defect's values depend on where its electrons go, and have the Fermi level tied to the valence band's top unless they name the conduction band. Where a strain splits either edge, dipoles and slopes take its mean, while the series takes the highest valence state and the lowest conduction one. Under biaxial strain the crystal is a film on the named plane with a free face, and under uniaxial stress a bar along the named direction with free sides, both by linear elasticity. Slopes are for the printed orientation under each equivalent plane or direction. The series takes at each sign the one that lowers the energy most, as if the defect could turn. Each charge is oriented and turned by itself, so the difference of two charges' printed slopes needn't be a level's. The values hold only for the printed form and its copies under the host's symmetry. Any form on an unlike site or along an unlike bond wasn't strained, though it can lie close in energy and have slopes of the other sign.", "notes": ["At the charge +2: In the search this pair lay above its separated parts at every Fermi level, so it isn't bound, and would last only while they can't move."], "host_crystal": {"space_group": "I4_1/amd", "a_b_c_Å": {"HSE06": [6.591, 6.591, 5.958], "DD-r²SCAN": [6.552, 6.552, 5.937], "r²SCAN": [6.581, 6.581, 5.971]}, "volume_per_atom_Å3": {"HSE06": 10.78, "DD-r²SCAN": 10.62, "r²SCAN": 10.78}, "bulk_modulus_GPa": {"HSE06": 231, "DD-r²SCAN": 248, "r²SCAN": 235}, "elastic_constants_in_HSE06_GPa": {"C11": 438, "C12": 66, "C13": 155, "C33": 507, "C44": 116, "C66": 53}, "band_gap_eV": {"HSE06": 7.24, "DD-r²SCAN": 8.67, "r²SCAN": 5.99}, "gap_under_pressure_meV_per_GPa": {"HSE06": 24.6, "DD-r²SCAN": 24.3, "r²SCAN": 24.8}, "dipole_to_add_per_unit_charge_for_the_conduction_band_in_HSE06_eV": [5.8, 5.8, 5.3, 0.0, 0.0, 0.0]}, "states": [{"charge": 2, "net_spin_μB": 0, "structure_in_HSE06": {"point_group_within_0.1_Å": "1", "in_words": "One H lies between the sites, with 1 O at 0.99 Å. A second has the same distances. The host's other largest moves are O by 0.34 Å and O by 0.34 Å.", "nearest_atoms_Å": ["H -0.29 -0.36 -1.50", "H 0.30 0.36 1.50", "O -0.41 -1.34 -1.56", "O 0.42 1.34 1.40"]}, "Bader_charges_and_volumes_in_HSE06": "H +0.64 e and 1.3 Å³; H +0.64 e and 1.4 Å³; the perfect host's Hf +2.85 e and 9.4 Å³; the perfect host's O -1.54 e and 13.1 Å³; the perfect host's Si +3.30 e and 2.8 Å³", "elastic_dipole_eV": {"HSE06": [12.6, -0.4, 6.8, 0.0, 0.1, -1.0], "DD-r²SCAN": [12.8, 0.0, 6.6, 0.0, 0.1, -1.1], "r²SCAN": [12.4, -0.1, 6.4, 0.0, 0.1, -1.0]}, "relaxation_volume_Å3": {"HSE06": 4.3, "DD-r²SCAN": 4.2, "r²SCAN": 4.2}, "relaxation_volume_with_the_Fermi_level_at_the_conduction_band_Å3": {"HSE06": 12.2, "DD-r²SCAN": 11.9, "r²SCAN": 12.2}, "slopes_of_the_formation_energy": {"meV_per_%_of_biaxial_strain": {"(0 0 1)": {"HSE06": -80, "DD-r²SCAN": -88, "r²SCAN": -83}}, "meV_per_%_of_strain_under_uniaxial_stress": {"[1 0 0]": {"HSE06": -106, "DD-r²SCAN": -109, "r²SCAN": -105}, "[0 1 0]": {"HSE06": 30, "DD-r²SCAN": 26, "r²SCAN": 27}}}}, {"charge": 0, "net_spin_μB": 0, "structure_in_HSE06": {"point_group_within_0.1_Å": "2", "in_words": "One H lies between the sites, with 1 H at 0.73 Å, 1 O at 1.91 Å, 3 O at 2.08 to 2.26 Å and 1 Hf at 2.22 Å. One H lies between the sites, with 1 H at 0.73 Å, 1 O at 1.91 Å, 1 O at 2.08 Å, 1 Hf at 2.22 Å and 2 O at 2.23 to 2.25 Å. The host's other largest moves are O by 0.37 Å and O by 0.37 Å.", "nearest_atoms_Å": ["H 0.08 -0.08 -0.35", "H -0.09 0.08 0.34", "O 1.93 -0.58 -0.43", "O -0.59 1.93 0.44", "O -0.53 -1.81 1.07", "O -1.82 -0.52 -1.06", "O 0.34 1.52 -1.88", "Hf 1.55 1.55 0.00", "O 1.51 0.34 1.88"]}, "Bader_charges_and_volumes_in_HSE06": "H -0.01 e and 3.3 Å³; H -0.01 e and 3.3 Å³", "elastic_dipole_eV": {"HSE06": [6.0, 6.0, 1.5, 1.3, -1.3, -2.7], "DD-r²SCAN": [6.2, 6.2, 1.5, 1.3, -1.3, -2.6], "r²SCAN": [6.0, 6.0, 1.5, 1.3, -1.3, -2.6]}, "relaxation_volume_Å3": {"HSE06": 3.5, "DD-r²SCAN": 3.3, "r²SCAN": 3.4}, "slopes_of_the_formation_energy": {"meV_per_%_of_biaxial_strain": {"(0 0 1)": {"HSE06": -111, "DD-r²SCAN": -115, "r²SCAN": -111}}, "meV_per_%_of_strain_under_uniaxial_stress": {"[1 0 0], [0 1 0]": {"HSE06": -53, "DD-r²SCAN": -54, "r²SCAN": -53}}}}, {"charge": -2, "net_spin_μB": 0, "structure_in_HSE06": {"point_group_within_0.1_Å": "2", "in_words": "One H lies between the sites, with 1 Si at 1.56 Å and 1 Si at 1.72 Å. One H lies between the sites, with 2 Si at 1.57 to 1.72 Å. The host's other largest moves are O by 0.39 Å, O by 0.39 Å and Si by 0.32 Å.", "nearest_atoms_Å": ["H 0.60 -0.60 -0.68", "H -0.60 0.60 0.68", "Si 0.79 0.79 0.00", "Si -2.11 0.96 1.43", "Si 0.96 -2.11 -1.43", "O 1.34 -0.21 1.29", "O -0.21 1.34 -1.29"]}, "Bader_charges_and_volumes_in_HSE06": "H -0.74 e and 5.8 Å³; H -0.74 e and 5.8 Å³", "elastic_dipole_eV": {"HSE06": [3.8, 3.8, 18.5, -6.2, 6.2, 1.5], "DD-r²SCAN": [3.4, 3.4, 18.7, -6.3, 6.3, 1.6], "r²SCAN": [3.8, 3.8, 18.5, -6.3, 6.3, 1.5]}, "relaxation_volume_Å3": {"HSE06": 4.8, "DD-r²SCAN": 4.5, "r²SCAN": 4.9}, "relaxation_volume_with_the_Fermi_level_at_the_conduction_band_Å3": {"HSE06": -3.1, "DD-r²SCAN": -3.3, "r²SCAN": -3.1}, "slopes_of_the_formation_energy": {"meV_per_%_of_biaxial_strain": {"(0 0 1)": {"HSE06": 38, "DD-r²SCAN": 45, "r²SCAN": 40}}, "meV_per_%_of_strain_under_uniaxial_stress": {"[1 0 0], [0 1 0]": {"HSE06": 18, "DD-r²SCAN": 21, "r²SCAN": 19}}}}], "levels": [{"transition": "(+2/0)", "above_the_valence_band_eV": {"HSE06": 3.85, "DD-r²SCAN": 4.58, "r²SCAN": 2.92}, "growth_of_its_distance_from_the_valence_band_meV_per_GPa": {"HSE06": -3, "DD-r²SCAN": -3, "r²SCAN": -3}, "growth_of_its_distance_from_the_conduction_band_meV_per_GPa": {"HSE06": 27, "DD-r²SCAN": 27, "r²SCAN": 27}}, {"transition": "(0/-2)", "above_the_valence_band_eV": {"HSE06": 5.53, "DD-r²SCAN": 6.4, "r²SCAN": 4.64}, "growth_of_its_distance_from_the_valence_band_meV_per_GPa": {"HSE06": 4, "DD-r²SCAN": 4, "r²SCAN": 5}, "growth_of_its_distance_from_the_conduction_band_meV_per_GPa": {"HSE06": 20, "DD-r²SCAN": 21, "r²SCAN": 20}}], "agreement_of_the_methods": "Each of the defect's volumes and slopes has 3 methods. Of the 15 that aren't close to zero, they agree on every sign, and their range is a median 6% of the largest size. They agree on the order of the charges' volumes.", "series_in_HSE06": {"hydrostatic_pressure": {"volume_change_%": [-1.5, 0.0, 1.5], "pressure_GPa": [3.61, 0.0, -3.33], "band_gap_eV": [7.323, 7.238, 7.152], "charge_+2": {"change_in_formation_energy_meV": [94, 0, -94], "the_same_at_the_conduction_band_meV": [263, 0, -266], "mean_distance_from_H_to_its_1_nearest_O_Å": [0.992, 0.989, 0.987]}, "charge_0": {"change_in_formation_energy_meV": [74, 0, -77], "mean_distance_from_H_to_its_1_nearest_H_Å": [0.731, 0.731, 0.732]}, "charge_-2": {"change_in_formation_energy_meV": [95, 0, -110], "mean_distance_from_H_to_its_2_nearest_Si_Å": [1.635, 1.641, 1.648]}, "(+2/0)_above_the_valence_band_eV": [3.842, 3.852, 3.86], "(0/-2)_above_the_valence_band_eV": [5.537, 5.526, 5.51]}, "biaxial_strain_on_(0 0 1)": {"strain_%": [-2.0, -1.0, 0.0, 1.0, 2.0], "stress_GPa": [-9.11, -4.33, 0.0, 3.88, 7.31], "volume_change_per_unit_strain": 1.39, "band_gap_eV": [7.374, 7.32, 7.238, 7.15, 7.062], "rise_of_the_valence_top_beyond_its_mean_slope_meV": [-2, 1, 0, 5, 11], "charge_+2": {"change_in_formation_energy_meV": [154, 83, 0, -71, -137], "the_same_at_the_conduction_band_meV": [425, 246, 0, -247, -489], "mean_distance_from_H_to_its_1_nearest_O_Å": [0.998, 0.992, 0.989, 0.986, 0.984]}, "charge_0": {"change_in_formation_energy_meV": [211, 108, 0, -113, -229], "mean_distance_from_H_to_its_1_nearest_H_Å": [0.731, 0.731, 0.731, 0.732, 0.732]}, "charge_-2": {"change_in_formation_energy_meV": [-94, -47, 0, 26, 39], "mean_distance_from_H_to_its_2_nearest_Si_Å": [1.622, 1.631, 1.641, 1.653, 1.667]}, "(+2/0)_above_the_valence_band_eV": [3.88, 3.864, 3.852, 3.831, 3.806], "(0/-2)_above_the_valence_band_eV": [5.374, 5.449, 5.526, 5.595, 5.66]}, "uniaxial_stress_along_[1 0 0]_unless_another_is_named": {"strain_%": [-1.0, 0.0, 1.0], "stress_GPa": [-4.05, 0.0, 3.74], "volume_change_per_unit_strain": 0.66, "band_gap_eV": [7.277, 7.238, 7.197], "charge_+2": {"direction": ["[0 1 0]", null, "[1 0 0]"], "change_in_formation_energy_meV": [-30, 0, -107], "the_same_at_the_conduction_band_meV": [47, 0, -189], "mean_distance_from_H_to_its_1_nearest_O_Å": [0.992, 0.989, 0.988]}, "charge_0": {"change_in_formation_energy_meV": [49, 0, -56], "mean_distance_from_H_to_its_1_nearest_H_Å": [0.731, 0.731, 0.732]}, "charge_-2": {"change_in_formation_energy_meV": [-23, 0, 12], "mean_distance_from_H_to_its_2_nearest_Si_Å": [1.636, 1.641, 1.647]}, "(+2/0)_above_the_valence_band_eV": [3.892, 3.852, 3.877], "(0/-2)_above_the_valence_band_eV": [5.49, 5.526, 5.561]}}, "run_times": ["HSE06 relaxation and search for lower states of the perfect supercell, in the DFT code (180 atoms): 38 s on one H200.", "HSE06 relaxation and search for lower states, in the DFT code, 3 runs (182 atoms): 40 to 45 s each on one H200.", "HSE06 relaxations and searches for lower states under strain of the perfect supercell, in the DFT code, 4 runs (180 atoms): 69 to 143 s each on one H200.", "HSE06 relaxations and searches for lower states under strain, in the DFT code, 3 runs (182 atoms): 270 to 313 s each on one H200.", "DD-r²SCAN relaxation and search for lower states of the perfect supercell, in the DFT code (180 atoms): 55 s on one H200.", "DD-r²SCAN relaxation and search for lower states, in the DFT code, 3 runs (182 atoms): 59 to 62 s each on one H200.", "r²SCAN relaxation and search for lower states of the perfect supercell, in the DFT code (180 atoms): 201 s on 16 vCPUs (AMD EPYC).", "r²SCAN relaxation and search for lower states, in the DFT code, 3 runs (182 atoms): 140 to 198 s each on 16 vCPUs (AMD EPYC)."]}